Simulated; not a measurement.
{"formula": "Sr3V2O3S4", "space_group": "P6_3", "property": "spontaneous polarisation and its reversal", "method": {"name": "r²SCAN, with a search for a non-polar structure from which the Berry phase could be followed, at 0 K", "program": "The DFT code, with our own scripts for that search", "known_error": "The error of these figures isn't known, since our tests against measurement counted no such run."}, "notes": ["Those differ slightly, which adds to the error of any difference between the runs, and can by itself fail a check.", "The search went on to far references, which take a large shear, or a shift of over 1.2 Å for some atom or 0.56 Å as a root mean square.", "Of five far references that were found, DFT was given only the one that a learned potential, PET-OMat, chose after relaxing each itself. No value here is the potential's.", "References were sought only in the crystal's primitive cell. An antipolar order that needs a larger cell wasn't tried, and could lie far lower, even below the crystal.", "The remaining notes are on the crystal's structure and ground state.", "r²SCAN can choose the wrong magnetic order, or give one to a crystal that really has none."], "caution": "The crystal's structure or ground state is in some doubt; see the notes after the results.", "values": {"spontaneous_polarisation_μC_per_cm2": null, "switching_barrier_upper_bound_meV_per_atom": null, "polar_well_depth_upper_bound_meV_per_atom": null, "ideal_switching_field_upper_bound_MV_per_cm": null}, "structure": {"cell": {"a": 9.676, "c": 5.894}, "sites": [["Sr", "6c", 0.0643, 0.378, 0], ["V", "2a", 0, 0, 0.2733], ["V", "2b", "1/3", "2/3", 0.6319], ["O", "6c", 0.1491, 0.6109, 0.7332], ["S", "2b", "1/3", "2/3", 0.256], ["S", "6c", 0.0357, 0.2198, 0.5238]], "relaxed_in": "r²SCAN", "starting_structure": "a guess, made by putting other elements into another crystal's structure, and relaxing or resizing it with learned potentials"}, "ground_state": {"method": "r²SCAN", "program": "dft", "energy_above_hull_meV_per_atom": 0, "magnetic_order": "ferromagnetic", "kind_of_order_is_decided_in_this_method": false}, "notes_on_the_results": {"notes": ["No polarisation or barrier is given. The reference is a non-polar structure halfway to the reversed crystal, but it came out with no gap, or one under 0.15 eV, which in a magnet may be a failing of the calculation. Each atom is taken straight to a nearby place of its kind in the reversed copy, so routes on which a group turns far, and most on which layers slide, aren't tried.", "Relaxed with its symmetry held, the reference has space group C222_1, and came out 136 meV per atom above the crystal.", "With its own axes and origin, it has a = 10.134 Å, b = 17.243 Å and c = 5.617 Å, with Sr at 4a (0.1587, 0, 0), Sr at 8c (0.1694, 0.3286, 0.007), V at 4b (0, 0.4999, 0.25), V at 4b (0, 0.833, 0.25), O at 4b (0, 0.9305, 0.25), O at 8c (0.1444, 0.2152, 0.7502), S at 4a (0.7012, 0, 0), S at 4b (0, 0.1711, 0.25) and S at 8c (0.0999, 0.4012, 0.5011).", "Another reference, in space group P6_322, lies 139 meV per atom above the crystal. It gives no polarisation, since it came out with no gap, or one under 0.15 eV, which in a magnet may be a failing of the calculation.", "The lowest reference did relax, but we give no depth for the polar well where a calculation on its route failed or is in doubt.", "A far one, in space group P2_1/m, lies 173 meV per atom above the crystal. It gives no polarisation, since it came out with no gap, or one under 0.15 eV, which in a magnet may be a failing of the calculation.", "The remaining notes are on the crystal's structure and ground state.", "The magnetic order is undecided, since the lowest states are too close to rank with confidence.", "A distortion to a lower symmetry shifts atoms by up to 0.01 Å, which is averaged out in the structure that is given.", "Without a U, the gap in r²SCAN of a compound with moments on an open d shell can be several times too narrow."]}, "run_times": {"this_property": ["r²SCAN relaxation, 6 runs (24 atoms, spin-polarised): from 59 s (105 k-points, 6 steps) to 2.8 min (180 k-points, 7 steps) on 16 vCPUs (AMD EPYC), summing to 10 min.", "r²SCAN relaxation, 2 runs (24 atoms, spin-polarised): 3.4 min (45 k-points, 11 steps) and 4.1 min (112 k-points, 6 steps) on 16 vCPUs (AMD EPYC).", "r²SCAN single point (24 atoms, 225 k-points, spin-polarised): 66 s on 16 vCPUs (AMD EPYC).", "The learned potential PET-OMat, screening of polarisation-switching paths (24 atoms, 5 paths): 48 s on 4 vCPUs (AMD EPYC).", "Together these used 5.1 vCPU-hours."]}}